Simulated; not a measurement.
{"material": "P4₂/mnm Bi₂MgO₆(100) on P2₁3 RuSi(100)", "family": "junctions of semiconductors and insulators", "design": {"substrate": "RuSi", "film": "Bi2MgO6", "fit": 1}, "method": "One abrupt interface between two stoichiometric slabs in vacuum, at 0 K, with the film strained to the substrate. Indices are on the axes of each space group's standard setting. Each crystal was relaxed beforehand in r²SCAN+rVV10 in VASP. The learned potential PET-MAD ranked its faces and endings, and with D3 chose the arrangement, and but for magnetic metals and some other magnets set the film's thinning and inner displacements and each slab's far face, which DFT holds as they are. r²SCAN+rVV10 in our DFT code (PAW, 480 eV, dipole correction) relaxed up to 6 Å on each side of the interface, and the same atoms of each slab alone, for up to three pairs of endings. The values are those of the pair with the highest work of separation less the cost of its two cuts, which is the potential's less what the bare slabs gain in DFT. Band edges are those of the unstrained bulk crystals in HSE06, plus any spin–orbit shift from r²SCAN in VASP, lined up by the atoms' potentials in each slab's middle, and followed to the interface along any field there.", "check_against_measurements": {"summary": "The valence offsets were compared with published measurements on 103 pairs, whatever face was measured, and the conduction offsets on 40, many of them derived from measured gaps. They were 0.91 and 0.93 eV off (root mean square). Half of the valence offsets were within 0.38 eV, but 19 missed by over 1 eV, and the worst by 3.9 eV. Sorted afterwards, those with a face that is said to be made neutral by a partly filled plane, or with a warning of a field, did no better than predicting no change, and those with a gap of over 6 eV were about 1.2 eV off. The work and the dipole are unchecked. About a fifth of the library was added after this comparison: most of its magnets, ordered alloys and semimetals, every crystal of over 24 atoms, and those with Pr, Nd or a noble gas.", "properties": {"valence offset": {"bar": "missed, with a mean error in a change of 0.92 eV, against a bar of 0.35 and 1.76 for predicting no change", "least_change_taken_as_resolved": "0.95 eV"}, "conduction offset": {"bar": "missed, with a mean error in a change of 0.70 eV, against a bar of 0.35 and 1.42 for predicting no change", "least_change_taken_as_resolved": "0.95 eV"}}}, "warnings": ["Spin–orbit coupling may close or invert Bi₂MgO₆'s gap, which these edges don't allow for, so they may be out by a few tenths of an eV.", "Nothing tests how far the two crystals would react in time, or whether this interface could be grown. Other faces, endings or oxygen contents can give very different values."], "caution": "Some of these results are doubtful; see the notes after them.", "substrate": {"formula": "RuSi", "space_group": "P2_13", "lattice_lengths_A": [4.701, 4.701, 4.701], "face": "(100)", "cells_in_the_ending": 1, "outer_planes_before_relaxing": "RuSi, RuSi at 1.1 Å, RuSi at 2.4 Å", "on_the_relaxed_bare_face": "each element's outermost atom lies at a depth of 0.0 Å for Ru and 0.0 Å for Si", "hse06_gap_eV": 0.7, "r2scan_rvv10_gap_without_spin_orbit_coupling_eV": 0.3, "spin_orbit_coupling_included": true, "bare_ionisation_energy_eV": 4.96, "bare_electron_affinity_eV": 4.27}, "film": {"formula": "Bi2MgO6", "space_group": "P4_2/mnm", "lattice_lengths_A": [4.826, 4.826, 9.764], "face": "(100)", "cells_in_the_ending": 1, "outer_planes_before_relaxing": "O, O₂ at 0.5 Å, Bi₂Mg at 1.5 Å, O₃ at 2.4 Å (the cut goes through a plane of O₃, and leaves it partly filled, with O)", "on_the_relaxed_bare_face": "each element's outermost atom lies at a depth of 0.0 Å for O, 1.4 Å for Bi and 2.0 Å for Mg", "note": "The lattice lengths are the unstrained crystal's, and the bare levels the strained film's.", "hse06_gap_eV": 1.07, "r2scan_rvv10_gap_without_spin_orbit_coupling_eV": 0.1, "spin_orbit_coupling_included": true, "bare_ionisation_energy_eV": 7.99, "bare_electron_affinity_eV": 6.92}, "fit": "1 cell of Bi₂MgO₆(100) on 2 of RuSi(100), with [010] along [010], in 44.2 Å² and 170 atoms; the film is strained by −2.6% and −3.7% in the plane and +4.0% along its normal", "values": {"valence_offset_eV": -1.52, "conduction_offset_eV": -1.14, "work_of_separation_J_per_m2": 3.94, "shortest_distance_across_A": 1.62, "interface_dipole_eV": 1.51, "alignment": "a broken gap (type III), with the lower conduction edge in Bi₂MgO₆ and the higher valence edge in RuSi"}, "standard_errors": {"valence_offset_eV": 0.2, "conduction_offset_eV": 0.2, "interface_dipole_eV": 0.2}, "definitions": {"valence_offset_eV": "The film's valence edge less the substrate's.", "conduction_offset_eV": "The film's conduction edge less the substrate's.", "work_of_separation_J_per_m2": "The energy to part the interface into two relaxed slabs, with the film still strained.", "shortest_distance_across_A": "The shortest distance between an atom of the substrate and one of the film.", "interface_dipole_eV": "How far joining raises the film's levels against the substrate's, from where a common vacuum level puts them.", "standard_errors": "Rough allowances for tied endings, a field in a slab, charge in r²SCAN's bands or a semimetal's gap on the k-mesh. They aren't statistical, and leave out the method's own error."}, "search": ["the learned potential PET-MAD, with D3's dispersion, relaxed 48 placings of 2 pairs of endings, and has a work of separation of 4.20 J/m² for this one", "RuSi ends, before relaxing and in one cell of its face, in RuSi, RuSi at 1.1 Å, RuSi at 2.4 Å", "Bi₂MgO₆ ends, before relaxing and in one cell of its face, in O, O₂ at 0.5 Å, Bi₂Mg at 1.5 Å, O₃ at 2.4 Å (the cut goes through a plane of O₃, and leaves it partly filled, with O)"], "other_endings": ["in the same DFT with Bi₂MgO₆ ending in O₃, Bi₂Mg at 1.0 Å, O₃ at 1.9 Å, O₃ at 2.4 Å, which ranks 0.19 J/m² behind: valence offset −1.63 eV, conduction offset −1.26 eV, dipole +2.45 eV and work of separation 3.69 J/m², with a bare ionisation energy of 9.04 eV for Bi₂MgO₆ and O–Si nearest across (its joined cell's furthest atom, of O, moved 1.61 Å; less sure, for charge in r²SCAN's own bands, states deep in a bare slab's gap, a rearranged joined cell and the start of a reaction or of mixing)"], "bonding": "shortest distance across 1.62 Å (O–Si, the film's atom first); contacts within 1.17 times their covalent radii and 0.7 Å of both atoms' shortest: O–Si 9.0 per nm² at 1.62–1.76 Å, O–Ru 6.8 per nm² at 2.17–2.26 Å, Bi–Ru 2.3 per nm² at 2.74 Å", "structure": {"cell_A": [[4.701, 0.0, 0.0], [0.0, 9.402, 0.0], [0.0, 0.0, 64.0]], "symbols": "Ru Si Si Ru Ru Si Si Ru Ru Si Si Ru Ru Si Si Ru Ru Si Si Ru Ru Si Si Ru Ru Si Si Ru Ru Si Si Ru Ru Si Si Ru Ru Si Si Ru Ru Si Si Ru Ru Si Si Ru Ru Si Si Ru Ru Si Si Ru Ru Si Si Ru Ru Si Si Ru Ru Si Si Ru Ru Si Si Ru Ru Si Si Ru Ru Si Si Ru O O O Bi Bi Mg O O O O O O Bi Bi Mg O O O O O O Bi Bi Mg O O O O O O Bi Bi Mg O O O O O O Bi Bi Mg O O O O O O Bi Bi Mg O O O O O O Bi Bi Mg O O O O O O Bi Bi Mg O O O O O O Bi Bi Mg O O O O O O Bi Bi Mg O O O", "substrate_atoms": 80, "positions_from_the_learned_potential_A": [[0.49, 2.01, 7.58], [2.88, 2.8, 7.61], [0.42, 4.34, 8.31], [2.85, 0.48, 8.46], [1.84, 2.91, 9.8], [4.28, 1.94, 9.8], [1.95, 0.43, 10.68], [4.15, 4.15, 10.82], [0.55, 1.79, 12.04], [2.77, 2.77, 12.19], [0.41, 4.29, 13.01], [2.92, 0.56, 13.16], [1.79, 2.92, 14.38], [4.29, 1.94, 14.53], [1.94, 0.41, 15.36], [4.14, 4.14, 15.51], [0.56, 1.79, 16.73], [2.76, 2.76, 16.88], [0.41, 4.29, 17.71], [2.92, 0.56, 17.86], [1.79, 2.92, 19.08], [4.29, 1.94, 19.23], [1.94, 0.41, 20.06], [4.14, 4.14, 20.21], [0.56, 1.79, 21.43], [2.76, 2.76, 21.58], [0.41, 4.29, 22.41], [2.92, 0.56, 22.56], [1.79, 2.92, 23.78], [4.29, 1.94, 23.94], [1.93, 0.41, 24.77], [4.14, 4.14, 24.91], [0.55, 1.79, 26.15], [2.75, 2.77, 26.22], [0.45, 4.33, 27.11], [2.89, 0.6, 27.29], [1.87, 3.0, 28.42], [4.27, 2.19, 28.48], [1.78, 0.32, 29.35], [4.35, 4.38, 29.47], [0.49, 6.71, 7.58], [2.88, 7.5, 7.61], [0.42, 9.04, 8.31], [2.85, 5.18, 8.46], [1.84, 7.62, 9.8], [4.28, 6.64, 9.8], [1.95, 5.13, 10.68], [4.15, 8.85, 10.82], [0.55, 6.49, 12.04], [2.77, 7.47, 12.19], [0.41, 8.99, 13.01], [2.92, 5.27, 13.16], [1.79, 7.62, 14.38], [4.29, 6.64, 14.53], [1.94, 5.11, 15.36], [4.14, 8.84, 15.51], [0.56, 6.49, 16.73], [2.76, 7.46, 16.88], [0.41, 8.99, 17.71], [2.92, 5.27, 17.86], [1.79, 7.62, 19.08], [4.29, 6.64, 19.23], [1.94, 5.11, 20.06], [4.14, 8.84, 20.21], [0.56, 6.49, 21.43], [2.76, 7.46, 21.58], [0.41, 8.99, 22.41], [2.92, 5.27, 22.56], [1.79, 7.62, 23.78], [4.29, 6.64, 23.94], [1.94, 5.11, 24.75], [4.14, 8.86, 24.92], [0.56, 6.48, 26.11], [2.77, 7.44, 26.23], [0.4, 8.96, 27.12], [2.92, 5.26, 27.26], [1.86, 7.54, 28.39], [4.4, 6.61, 28.6], [1.89, 5.21, 29.55], [4.18, 8.77, 29.42], [3.55, 6.46, 56.42], [4.52, 5.68, 56.04], [1.03, 8.63, 55.8], [1.53, 3.56, 54.81], [1.63, 6.88, 54.97], [1.75, 0.36, 54.41], [2.69, 2.02, 54.04], [2.72, 8.24, 53.81], [2.56, 5.13, 53.99], [0.26, 0.51, 53.18], [0.31, 6.7, 53.26], [0.23, 3.59, 53.19], [4.04, 8.22, 52.24], [3.94, 2.04, 52.22], [3.97, 5.17, 52.33], [2.95, 3.64, 51.41], [3.03, 6.67, 51.34], [2.94, 0.43, 51.4], [0.64, 5.15, 50.7], [0.68, 8.33, 50.67], [0.65, 1.99, 50.68], [1.63, 3.57, 49.75], [1.63, 6.74, 49.75], [1.63, 0.45, 49.75], [2.58, 1.99, 48.82], [2.58, 8.31, 48.81], [2.62, 5.15, 48.8], [0.26, 0.45, 48.19], [0.23, 6.69, 48.17], [0.23, 3.61, 48.17], [3.98, 8.27, 47.24], [3.98, 2.04, 47.24], [3.98, 5.15, 47.24], [3.03, 3.61, 46.3], [3.03, 6.7, 46.3], [3.0, 0.45, 46.29], [0.65, 5.15, 45.68], [0.68, 8.31, 45.66], [0.68, 1.99, 45.66], [1.63, 3.57, 44.73], [1.63, 6.74, 44.73], [1.63, 0.45, 44.73], [2.58, 1.99, 43.79], [2.58, 8.31, 43.79], [2.62, 5.15, 43.78], [0.26, 0.45, 43.16], [0.23, 6.69, 43.15], [0.23, 3.61, 43.15], [3.98, 8.27, 42.22], [3.98, 2.04, 42.22], [3.98, 5.15, 42.22], [3.03, 3.61, 41.28], [3.03, 6.7, 41.28], [3.0, 0.45, 41.27], [0.65, 5.15, 40.65], [0.68, 8.31, 40.64], [0.68, 1.99, 40.64], [1.63, 3.57, 39.71], [1.63, 6.74, 39.7], [1.63, 0.45, 39.71], [2.58, 1.99, 38.77], [2.58, 8.31, 38.77], [2.62, 5.15, 38.76], [0.26, 0.45, 38.14], [0.23, 6.69, 38.13], [0.23, 3.61, 38.13], [3.98, 8.27, 37.19], [3.98, 2.04, 37.2], [3.98, 5.15, 37.19], [2.99, 3.62, 36.27], [3.01, 6.68, 36.26], [2.98, 0.43, 36.23], [0.57, 5.17, 35.53], [0.6, 8.32, 35.47], [0.59, 1.96, 35.52], [1.6, 3.55, 34.72], [1.67, 6.74, 34.71], [1.64, 0.45, 34.64], [2.65, 2.0, 33.81], [2.63, 8.3, 33.62], [2.67, 5.13, 33.8], [0.29, 0.53, 32.84], [0.46, 6.66, 32.96], [0.44, 3.61, 32.92], [4.09, 8.21, 32.12], [3.85, 2.13, 32.1], [4.06, 5.15, 32.5], [2.98, 5.3, 30.81], [2.72, 0.37, 30.66], [0.5, 1.4, 29.75]], "relaxed_positions_A": [[0.49, 2.01, 7.58], [2.88, 2.8, 7.61], [0.42, 4.34, 8.31], [2.85, 0.48, 8.46], [1.84, 2.91, 9.8], [4.28, 1.94, 9.8], [1.95, 0.43, 10.68], [4.15, 4.15, 10.82], [0.55, 1.79, 12.04], [2.77, 2.77, 12.19], [0.41, 4.29, 13.01], [2.92, 0.56, 13.16], [1.79, 2.92, 14.38], [4.29, 1.94, 14.53], [1.94, 0.41, 15.36], [4.14, 4.14, 15.51], [0.56, 1.79, 16.73], [2.76, 2.76, 16.88], [0.41, 4.29, 17.71], [2.92, 0.56, 17.86], [1.79, 2.92, 19.08], [4.29, 1.94, 19.23], [1.94, 0.41, 20.06], [4.14, 4.14, 20.21], [0.56, 1.79, 21.43], [2.76, 2.76, 21.58], [0.41, 4.29, 22.41], [2.92, 0.56, 22.56], [1.79, 2.92, 23.78], [4.29, 1.94, 23.94], [1.93, 0.41, 24.78], [4.14, 4.14, 24.9], [0.54, 1.8, 26.15], [2.75, 2.77, 26.22], [0.46, 4.33, 27.09], [2.89, 0.61, 27.3], [1.87, 2.99, 28.4], [4.27, 2.15, 28.51], [1.78, 0.29, 29.39], [4.39, 4.34, 29.47], [0.49, 6.71, 7.58], [2.88, 7.5, 7.61], [0.42, 9.04, 8.31], [2.85, 5.18, 8.46], [1.84, 7.62, 9.8], [4.28, 6.64, 9.8], [1.95, 5.13, 10.68], [4.15, 8.85, 10.82], [0.55, 6.49, 12.04], [2.77, 7.47, 12.19], [0.41, 8.99, 13.01], [2.92, 5.27, 13.16], [1.79, 7.62, 14.38], [4.29, 6.64, 14.53], [1.94, 5.11, 15.36], [4.14, 8.84, 15.51], [0.56, 6.49, 16.73], [2.76, 7.46, 16.88], [0.41, 8.99, 17.71], [2.92, 5.27, 17.86], [1.79, 7.62, 19.08], [4.29, 6.64, 19.23], [1.94, 5.11, 20.06], [4.14, 8.84, 20.21], [0.56, 6.49, 21.43], [2.76, 7.46, 21.58], [0.41, 8.99, 22.41], [2.92, 5.27, 22.56], [1.79, 7.62, 23.78], [4.29, 6.64, 23.94], [1.95, 5.12, 24.76], [4.13, 8.84, 24.92], [0.57, 6.49, 26.11], [2.77, 7.45, 26.25], [0.4, 8.97, 27.13], [2.93, 5.27, 27.27], [1.84, 7.54, 28.42], [4.4, 6.59, 28.62], [1.91, 5.21, 29.58], [4.16, 8.73, 29.46], [3.53, 6.45, 56.48], [4.5, 5.67, 56.09], [1.02, 8.63, 55.85], [1.51, 3.56, 54.87], [1.62, 6.88, 55.03], [1.73, 0.36, 54.47], [2.68, 2.02, 54.1], [2.71, 8.24, 53.87], [2.54, 5.13, 54.05], [0.25, 0.5, 53.23], [0.3, 6.69, 53.31], [0.22, 3.59, 53.25], [4.03, 8.22, 52.3], [3.93, 2.04, 52.28], [3.96, 5.17, 52.39], [2.94, 3.63, 51.47], [3.02, 6.66, 51.4], [2.92, 0.43, 51.46], [0.62, 5.15, 50.76], [0.67, 8.33, 50.73], [0.64, 1.98, 50.74], [1.61, 3.56, 49.81], [1.62, 6.73, 49.8], [1.62, 0.45, 49.81], [2.57, 1.99, 48.87], [2.57, 8.31, 48.87], [2.6, 5.15, 48.86], [0.25, 0.45, 48.24], [0.22, 6.69, 48.23], [0.22, 3.61, 48.23], [3.97, 8.26, 47.29], [3.97, 2.03, 47.3], [3.97, 5.15, 47.29], [3.02, 3.6, 46.36], [3.02, 6.69, 46.36], [2.98, 0.45, 46.35], [0.63, 5.15, 45.73], [0.67, 8.31, 45.72], [0.67, 1.99, 45.72], [1.61, 3.56, 44.78], [1.62, 6.73, 44.78], [1.62, 0.45, 44.78], [2.57, 1.99, 43.85], [2.57, 8.31, 43.85], [2.6, 5.15, 43.84], [0.25, 0.45, 43.22], [0.22, 6.69, 43.21], [0.22, 3.61, 43.2], [3.97, 8.26, 42.27], [3.97, 2.03, 42.27], [3.97, 5.15, 42.27], [3.02, 3.6, 41.34], [3.02, 6.69, 41.34], [2.98, 0.45, 41.32], [0.63, 5.15, 40.71], [0.67, 8.31, 40.7], [0.67, 1.99, 40.7], [1.61, 3.56, 39.76], [1.62, 6.73, 39.76], [1.62, 0.45, 39.76], [2.57, 1.99, 38.83], [2.57, 8.31, 38.83], [2.6, 5.15, 38.81], [0.25, 0.45, 38.2], [0.22, 6.69, 38.19], [0.22, 3.61, 38.18], [3.97, 8.26, 37.25], [3.97, 2.03, 37.25], [3.97, 5.15, 37.25], [2.98, 3.61, 36.32], [3.0, 6.68, 36.31], [2.96, 0.44, 36.29], [0.55, 5.15, 35.59], [0.59, 8.32, 35.54], [0.58, 1.95, 35.59], [1.58, 3.54, 34.78], [1.65, 6.74, 34.76], [1.62, 0.44, 34.68], [2.62, 1.98, 33.85], [2.61, 8.3, 33.64], [2.64, 5.11, 33.84], [0.25, 0.54, 32.89], [0.41, 6.65, 33.02], [0.41, 3.59, 32.97], [4.07, 8.21, 32.15], [3.81, 2.14, 32.15], [4.04, 5.14, 32.55], [3.0, 5.27, 30.85], [2.7, 0.37, 30.71], [0.46, 1.33, 29.78]], "largest_force_eV_per_A": 0.022}, "notes_on_the_results": {"warnings": ["Alone, the slab of RuSi has states deep in its gap, as a face that isn't fully reconstructed does. Its bare levels, the dipole and the work may therefore be far from a real surface's, and so may the line-up where the crystals hardly bond.", "The slab of Bi₂MgO₆ carries a field, by which its levels are put 0.20 eV higher at the interface than in its middle. The values are less sure for that.", "Bi₂MgO₆'s bare levels, and so the dipole, are those of its partly filled plane, and may be far from a real surface's. So may the line-up, where the crystals hardly bond.", "In r²SCAN's narrower gaps the two crystals' bands overlap, so charge that passes between them may make the offsets too small.", "The joined cell has rearranged, moving an atom of O in Bi₂MgO₆ by 1.7 Å, and another search could end elsewhere.", "The crystals have begun to react or mix, and the values include that. These atoms have lost at least half of their shortest bonds to their own crystal, and are bonded to the other: 2 O of Bi₂MgO₆ (from Bi to Si).", "Alone, the slab of Bi₂MgO₆ has rearranged, moving an atom of O by 2.8 Å. Its bare levels are that slab's, and the work is measured against it."]}, "run_times": ["structure search with the learned potential PET-MAD and D3 (170 atoms): 403 s on 16 vCPUs (Intel Xeon).", "r²SCAN+rVV10 potentials and edges of a bulk crystal in our DFT code, 2 runs (8 to 18 atoms): 6 s each on 16 vCPUs (AMD EPYC).", "HSE06 band edges of a bulk crystal in our DFT code, 2 runs (8 to 18 atoms): 9 to 12 s each on 16 vCPUs (AMD EPYC).", "r²SCAN+rVV10 relaxation of a slab in our DFT code, 5 runs (80 to 170 atoms): 55 to 691 s each on 16 vCPUs (AMD EPYC).", "r²SCAN+rVV10 single point of a slab in our DFT code, 5 runs (80 to 170 atoms): 64 to 385 s each on 16 vCPUs (Intel Xeon)."]}